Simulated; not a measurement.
{"material": "P3₂21 SiO₂(10-10) on F-43m GaP(110)", "family": "junctions of semiconductors and insulators", "design": {"substrate": "GaP", "film": "SiO2", "fit": 1}, "method": "One abrupt interface between two stoichiometric slabs in vacuum, at 0 K, with the film strained to the substrate. Indices are on the axes of each space group's standard setting. Each crystal was relaxed beforehand in r²SCAN+rVV10 in VASP. The learned potential PET-MAD ranked its faces and endings, and with D3 chose the arrangement, and but for magnetic metals and some other magnets set the film's thinning and inner displacements and each slab's far face, which DFT holds as they are. r²SCAN+rVV10 in our DFT code (PAW, 480 eV, dipole correction) relaxed up to 6 Å on each side of the interface, and the same atoms of each slab alone, for up to three pairs of endings. The values are those of the pair with the highest work of separation less the cost of its two cuts, which is the potential's less what the bare slabs gain in DFT. That pair's bare film is then compared, by its shape, with a table, made once beforehand, of the substrates that this library's calculations relaxed for the same cut of its face. Here the most like of them lies clearly above the lowest in a cell that tiles this one, of those with no more paired anions. So the film is also started from that lowest slab, strained to fit, and relaxed and run in the same way as the search's. It ends 0.65 J/m² lower, so the work of separation, the film's bare levels and the dipole are that film's. The field that carries the film's band edges to the interface in the joined cell is still fitted with the search's own film. Band edges are those of the unstrained bulk crystals in HSE06, plus any spin–orbit shift, lined up by the atoms' potentials in each slab's middle, and followed to the interface along any field there. The spin–orbit shifts of GaP are from r²SCAN in VASP.", "check_against_measurements": {"summary": "The valence offsets were compared with published measurements on 103 pairs, whatever face was measured, and the conduction offsets on 40, many of them derived from measured gaps. They were 0.91 and 0.93 eV off (root mean square). Half of the valence offsets were within 0.38 eV, but 19 missed by over 1 eV, and the worst by 3.9 eV. Sorted afterwards, those with a face that is said to be made neutral by a partly filled plane, or with a warning of a field, did no better than predicting no change, and those with a gap of over 6 eV were about 1.2 eV off. The work and the dipole are unchecked. About a fifth of the library was added after this comparison: most of its magnets, ordered alloys and semimetals, every crystal of over 24 atoms, and those with Pr, Nd or a noble gas.", "properties": {"valence offset": {"bar": "missed, with a mean error in a change of 0.92 eV, against a bar of 0.35 and 1.76 for predicting no change", "least_change_taken_as_resolved": "0.95 eV"}, "conduction offset": {"bar": "missed, with a mean error in a change of 0.70 eV, against a bar of 0.35 and 1.42 for predicting no change", "least_change_taken_as_resolved": "0.95 eV"}}}, "known_limit": "Our DFT code often warns that a k-mesh, which is shifted off Γ, lacks the crystal's symmetry. For 107 bulk crystals with that warning, the HSE06 gaps were within 0.1 eV of VASP's. Its effect on the slabs is untested.", "warnings": ["Nothing tests how far the two crystals would react in time, or whether this interface could be grown. Other faces, endings or oxygen contents can give very different values."], "caution": "Some of these results are doubtful; see the notes after them.", "substrate": {"formula": "GaP", "space_group": "F-43m", "lattice_lengths_A": [5.434, 5.434, 5.434], "face": "(110)", "cells_in_the_ending": 1, "outer_planes_before_relaxing": "GaP, GaP at 1.9 Å", "on_the_relaxed_bare_face": "each element's outermost atom lies at a depth of 0.0 Å for P and 0.6 Å for Ga", "hse06_gap_eV": 2.21, "r2scan_rvv10_gap_without_spin_orbit_coupling_eV": 1.79, "spin_orbit_coupling_included": true, "bare_ionisation_energy_eV": 5.75, "bare_electron_affinity_eV": 3.54}, "film": {"formula": "SiO2", "space_group": "P3_221", "lattice_lengths_A": [4.874, 4.874, 5.383], "face": "(10-10)", "cells_in_the_ending": 1, "outer_planes_before_relaxing": "O, SiO at 0.7 Å, SiO at 1.2 Å, O at 1.9 Å", "on_the_relaxed_bare_face": "each element's outermost atom lies at a depth of 0.0 Å for O and 0.7 Å for Si", "note": "The lattice lengths are the unstrained crystal's, and the bare levels the strained film's.", "hse06_gap_eV": 7.86, "r2scan_rvv10_gap_without_spin_orbit_coupling_eV": 6.59, "spin_orbit_coupling_included": false, "bare_ionisation_energy_eV": 9.01, "bare_electron_affinity_eV": 1.14}, "fit": "4 cells of SiO₂(10-10) on 5 of GaP(110), with [0001] along [001], in 104.4 Å² and 280 atoms; the film is strained by +1.0% and −1.5% in the plane and +0.0% along its normal", "values": {"valence_offset_eV": null, "conduction_offset_eV": null, "work_of_separation_J_per_m2": null, "shortest_distance_across_A": null, "interface_dipole_eV": null, "alignment": null}, "standard_errors": {}, "definitions": {"valence_offset_eV": "The film's valence edge less the substrate's.", "conduction_offset_eV": "The film's conduction edge less the substrate's.", "work_of_separation_J_per_m2": "The energy to part the interface into two relaxed slabs, with the film still strained.", "shortest_distance_across_A": "The shortest distance between an atom of the substrate and one of the film.", "interface_dipole_eV": "How far joining raises the film's levels against the substrate's, from where a common vacuum level puts them."}, "search": ["GaP ends, before relaxing and in one cell of its face, in GaP, GaP at 1.9 Å", "SiO₂ ends, before relaxing and in one cell of its face, in O, SiO at 0.7 Å, SiO at 1.2 Å, O at 1.9 Å", "SiO₂ is chiral, and the search may have laid it in either hand"], "other_endings": null, "bonding": null, "structure": {"cell_A": [[0.0, 5.434, 0.0], [-19.214, 0.0, 0.0], [0.0, 0.0, 53.76]], "symbols": "Ga P Ga P Ga P Ga P Ga P Ga P Ga P Ga P Ga P Ga P Ga P Ga P Ga P Ga P Ga P Ga P Ga P Ga P Ga P Ga P Ga P Ga P Ga P Ga P Ga P Ga P Ga P Ga P Ga P Ga P Ga P Ga P Ga P Ga P Ga P Ga P Ga P Ga P Ga P Ga P Ga P Ga P Ga P Ga P Ga P Ga P Ga P Ga P Ga P Ga P O Si O O O Si Si O O O Si O O O Si Si O O O Si O O O Si Si O O O Si O O O Si Si O O O Si O O O Si Si O O O Si O O O Si Si O O O Si O O O Si Si O O O Si O O O Si Si O O O Si O O O Si Si O O O Si O O O Si Si O O O Si O O O Si Si O O O Si O O O Si Si O O O Si O O O Si Si O O O Si O O O Si Si O O O Si O O O Si Si O O O Si O O O Si Si O O O Si O O O Si Si O O O Si O O O Si Si O O O Si O O O Si Si O O O Si O O O Si Si O O", "substrate_atoms": 100, "positions_from_the_learned_potential_A": [[-13.46, 2.34, 7.44], [-15.38, 1.2, 6.84], [-15.37, 0.0, 8.89], [-13.45, 4.08, 8.98], [-13.45, 2.7, 10.91], [-15.37, 1.34, 10.87], [-15.37, 0.0, 12.8], [-13.45, 4.08, 12.8], [-13.45, 2.72, 14.73], [-15.37, 1.36, 14.73], [-15.37, 0.0, 16.65], [-13.45, 4.08, 16.65], [-13.45, 2.72, 18.57], [-15.37, 1.36, 18.57], [-15.37, 5.42, 20.52], [-13.44, 4.04, 20.58], [-13.38, 2.65, 22.57], [-15.36, 1.36, 22.46], [-15.39, 5.32, 24.28], [-13.32, 4.12, 24.48], [-9.61, 2.34, 7.44], [-11.53, 1.2, 6.84], [-11.53, 0.0, 8.89], [-9.61, 4.08, 8.98], [-9.61, 2.7, 10.91], [-11.53, 1.34, 10.87], [-11.53, 0.0, 12.8], [-9.61, 4.08, 12.8], [-9.61, 2.72, 14.73], [-11.53, 1.36, 14.73], [-11.53, 0.0, 16.65], [-9.61, 4.08, 16.65], [-9.61, 2.72, 18.57], [-11.53, 1.36, 18.57], [-11.53, 5.43, 20.5], [-9.63, 4.03, 20.54], [-9.53, 2.65, 22.5], [-11.44, 1.3, 22.46], [-11.25, 5.3, 24.31], [-9.27, 3.97, 24.49], [-5.77, 2.34, 7.44], [-7.69, 1.2, 6.84], [-7.69, 0.0, 8.89], [-5.77, 4.08, 8.98], [-5.76, 2.7, 10.91], [-7.69, 1.34, 10.87], [-7.69, 0.0, 12.8], [-5.76, 4.08, 12.8], [-5.76, 2.72, 14.73], [-7.69, 1.36, 14.73], [-7.69, 0.0, 16.65], [-5.76, 4.08, 16.65], [-5.76, 2.72, 18.57], [-7.69, 1.36, 18.57], [-7.73, 5.39, 20.4], [-5.77, 4.15, 20.34], [-5.75, 2.76, 22.16], [-7.63, 1.38, 22.23], [-7.45, 5.13, 23.73], [-5.68, 3.88, 24.11], [-1.93, 2.34, 7.44], [-3.85, 1.2, 6.84], [-3.84, 0.0, 8.89], [-1.92, 4.08, 8.98], [-1.92, 2.7, 10.91], [-3.84, 1.34, 10.87], [-3.84, 0.0, 12.8], [-1.92, 4.08, 12.8], [-1.92, 2.72, 14.73], [-3.84, 1.36, 14.73], [-3.84, 0.0, 16.65], [-1.92, 4.08, 16.65], [-1.92, 2.72, 18.57], [-3.84, 1.36, 18.57], [-3.8, 5.4, 20.41], [-1.9, 4.07, 20.51], [-2.03, 2.77, 22.49], [-3.88, 1.43, 22.19], [-4.18, 0.13, 24.04], [-2.31, 4.2, 24.37], [-17.3, 2.34, 7.44], [-0.01, 1.2, 6.84], [-0.0, 0.0, 8.89], [-17.29, 4.08, 8.98], [-17.29, 2.7, 10.91], [-0.0, 1.34, 10.87], [0.0, 0.0, 12.8], [-17.29, 4.08, 12.8], [-17.29, 2.72, 14.73], [0.0, 1.36, 14.73], [0.0, 0.0, 16.65], [-17.29, 4.08, 16.65], [-17.29, 2.72, 18.57], [0.0, 1.36, 18.57], [-0.01, 0.03, 20.52], [-17.3, 4.06, 20.57], [-17.35, 2.65, 22.54], [-0.11, 1.38, 22.46], [-0.26, 5.35, 24.3], [-17.45, 4.11, 24.41], [-16.1, 4.48, 46.92], [-11.69, 5.18, 45.64], [-15.83, 1.1, 45.08], [-12.78, 4.68, 44.56], [-13.78, 2.3, 43.93], [-15.26, 1.7, 43.69], [-12.85, 3.52, 43.43], [-16.17, 2.93, 43.17], [-15.25, 0.51, 42.6], [-13.39, 4.15, 42.06], [-14.31, 5.33, 41.44], [-13.38, 1.09, 40.87], [-15.22, 4.71, 40.28], [-16.17, 2.3, 39.71], [-12.84, 1.69, 39.48], [-15.24, 3.52, 39.19], [-13.77, 2.9, 38.95], [-12.82, 0.5, 38.39], [-15.78, 4.12, 37.79], [-11.89, 5.32, 37.22], [-15.77, 1.08, 36.65], [-12.82, 4.71, 36.05], [-13.77, 2.3, 35.49], [-15.24, 1.69, 35.26], [-12.84, 3.52, 34.96], [-16.17, 2.9, 34.73], [-15.22, 0.5, 34.17], [-13.37, 4.12, 33.57], [-14.3, 5.32, 33.0], [-13.37, 1.08, 32.43], [-15.22, 4.71, 31.83], [-16.17, 2.3, 31.27], [-12.84, 1.69, 31.04], [-15.23, 3.51, 30.76], [-13.75, 2.92, 30.51], [-12.91, 0.46, 30.0], [-15.8, 4.11, 29.37], [-12.01, 5.3, 28.82], [-15.58, 1.14, 28.45], [-13.04, 4.78, 27.66], [-13.54, 2.17, 27.15], [-15.09, 1.73, 27.04], [-12.87, 3.54, 26.64], [-15.78, 3.17, 26.72], [-15.39, 0.74, 25.86], [-1.69, 4.48, 46.92], [-16.49, 5.18, 45.64], [-1.42, 1.1, 45.08], [-17.58, 4.68, 44.56], [-18.58, 2.3, 43.93], [-0.85, 1.7, 43.69], [-17.65, 3.52, 43.43], [-1.76, 2.93, 43.17], [-0.84, 0.51, 42.6], [-18.19, 4.15, 42.06], [-19.11, 5.33, 41.44], [-18.18, 1.09, 40.87], [-0.81, 4.71, 40.28], [-1.76, 2.3, 39.71], [-17.64, 1.69, 39.48], [-0.83, 3.52, 39.19], [-18.57, 2.9, 38.95], [-17.62, 0.5, 38.39], [-1.37, 4.12, 37.79], [-16.7, 5.32, 37.22], [-1.36, 1.08, 36.65], [-17.62, 4.71, 36.05], [-18.57, 2.3, 35.49], [-0.83, 1.69, 35.26], [-17.64, 3.52, 34.96], [-1.76, 2.9, 34.73], [-0.81, 0.5, 34.17], [-18.18, 4.12, 33.57], [-19.1, 5.32, 33.0], [-18.17, 1.08, 32.43], [-0.81, 4.71, 31.83], [-1.76, 2.3, 31.27], [-17.64, 1.69, 31.04], [-0.82, 3.5, 30.76], [-18.56, 2.92, 30.52], [-17.61, 0.5, 29.96], [-1.41, 4.05, 29.38], [-16.61, 5.39, 28.84], [-0.85, 0.99, 28.5], [-17.47, 4.97, 27.53], [-18.27, 2.52, 27.26], [-0.45, 1.7, 27.11], [-17.32, 3.64, 26.63], [-1.62, 2.77, 26.87], [-0.32, 0.72, 25.89], [-6.5, 4.48, 46.92], [-2.08, 5.18, 45.64], [-6.22, 1.1, 45.08], [-3.17, 4.68, 44.56], [-4.17, 2.3, 43.93], [-5.65, 1.7, 43.69], [-3.24, 3.52, 43.43], [-6.56, 2.93, 43.17], [-5.64, 0.51, 42.6], [-3.78, 4.15, 42.06], [-4.7, 5.33, 41.44], [-3.77, 1.09, 40.87], [-5.62, 4.71, 40.28], [-6.56, 2.3, 39.71], [-3.23, 1.69, 39.48], [-5.63, 3.52, 39.19], [-4.16, 2.9, 38.95], [-3.21, 0.5, 38.39], [-6.17, 4.12, 37.79], [-2.29, 5.32, 37.22], [-6.16, 1.08, 36.65], [-3.21, 4.71, 36.05], [-4.16, 2.3, 35.49], [-5.63, 1.69, 35.26], [-3.23, 3.52, 34.96], [-6.56, 2.9, 34.73], [-5.61, 0.5, 34.17], [-3.77, 4.12, 33.57], [-4.69, 5.32, 33.0], [-3.76, 1.08, 32.43], [-5.62, 4.71, 31.83], [-6.56, 2.3, 31.27], [-3.23, 1.69, 31.04], [-5.64, 3.52, 30.73], [-4.17, 2.9, 30.51], [-3.13, 0.57, 29.86], [-6.18, 4.12, 29.33], [-2.06, 5.4, 28.81], [-5.89, 0.97, 28.01], [-2.82, 5.04, 27.41], [-4.27, 2.96, 27.01], [-5.42, 1.83, 26.7], [-2.89, 3.66, 26.56], [-6.79, 2.61, 26.28], [-4.85, 0.93, 25.54], [-11.3, 4.48, 46.92], [-6.88, 5.18, 45.64], [-11.02, 1.1, 45.08], [-7.97, 4.68, 44.56], [-8.98, 2.3, 43.93], [-10.45, 1.7, 43.69], [-8.04, 3.52, 43.43], [-11.37, 2.93, 43.17], [-10.45, 0.51, 42.6], [-8.59, 4.15, 42.06], [-9.51, 5.33, 41.44], [-8.57, 1.09, 40.87], [-10.42, 4.71, 40.28], [-11.36, 2.3, 39.71], [-8.03, 1.69, 39.48], [-10.44, 3.52, 39.19], [-8.96, 2.9, 38.95], [-8.02, 0.5, 38.39], [-10.97, 4.12, 37.79], [-7.09, 5.32, 37.22], [-10.97, 1.08, 36.65], [-8.02, 4.71, 36.05], [-8.96, 2.3, 35.49], [-10.43, 1.69, 35.26], [-8.03, 3.52, 34.96], [-11.37, 2.9, 34.73], [-10.42, 0.5, 34.17], [-8.57, 4.12, 33.57], [-9.49, 5.32, 33.0], [-8.57, 1.08, 32.43], [-10.42, 4.71, 31.83], [-11.36, 2.3, 31.27], [-8.03, 1.69, 31.04], [-10.45, 3.52, 30.74], [-8.98, 2.91, 30.52], [-7.9, 0.61, 29.8], [-11.06, 4.11, 29.36], [-6.97, 5.37, 28.65], [-11.07, 1.07, 28.32], [-7.91, 4.73, 27.44], [-9.07, 2.27, 27.27], [-10.59, 1.81, 26.98], [-8.16, 3.39, 26.56], [-11.29, 3.24, 26.66], [-10.82, 0.88, 25.73]], "relaxed_positions_A": [[-13.46, 2.34, 7.44], [-15.38, 1.2, 6.84], [-15.37, 0.0, 8.89], [-13.45, 4.08, 8.98], [-13.45, 2.7, 10.91], [-15.37, 1.34, 10.87], [-15.37, 0.0, 12.8], [-13.45, 4.08, 12.8], [-13.45, 2.72, 14.73], [-15.37, 1.36, 14.73], [-15.37, 0.0, 16.65], [-13.45, 4.08, 16.65], [-13.45, 2.72, 18.57], [-15.37, 1.36, 18.57], [-15.37, 5.42, 20.53], [-13.44, 4.04, 20.58], [-13.38, 2.65, 22.57], [-15.36, 1.36, 22.47], [-15.4, 5.32, 24.3], [-13.33, 4.12, 24.48], [-9.61, 2.34, 7.44], [-11.53, 1.2, 6.84], [-11.53, 0.0, 8.89], [-9.61, 4.08, 8.98], [-9.61, 2.7, 10.91], [-11.53, 1.34, 10.87], [-11.53, 0.0, 12.8], [-9.61, 4.08, 12.8], [-9.61, 2.72, 14.73], [-11.53, 1.36, 14.73], [-11.53, 0.0, 16.65], [-9.61, 4.08, 16.65], [-9.61, 2.72, 18.57], [-11.53, 1.36, 18.57], [-11.52, 5.43, 20.5], [-9.62, 4.04, 20.54], [-9.53, 2.66, 22.5], [-11.44, 1.3, 22.47], [-11.24, 5.3, 24.34], [-9.27, 3.96, 24.5], [-5.77, 2.34, 7.44], [-7.69, 1.2, 6.84], [-7.69, 0.0, 8.89], [-5.77, 4.08, 8.98], [-5.76, 2.7, 10.91], [-7.69, 1.34, 10.87], [-7.69, 0.0, 12.8], [-5.76, 4.08, 12.8], [-5.76, 2.72, 14.73], [-7.69, 1.36, 14.73], [-7.69, 0.0, 16.65], [-5.76, 4.08, 16.65], [-5.76, 2.72, 18.57], [-7.69, 1.36, 18.57], [-7.73, 5.4, 20.41], [-5.77, 4.14, 20.35], [-5.76, 2.77, 22.18], [-7.63, 1.38, 22.25], [-7.45, 5.14, 23.75], [-5.67, 3.89, 24.14], [-1.93, 2.34, 7.44], [-3.85, 1.2, 6.84], [-3.84, 0.0, 8.89], [-1.92, 4.08, 8.98], [-1.92, 2.7, 10.91], [-3.84, 1.34, 10.87], [-3.84, 0.0, 12.8], [-1.92, 4.08, 12.8], [-1.92, 2.72, 14.73], [-3.84, 1.36, 14.73], [-3.84, 0.0, 16.65], [-1.92, 4.08, 16.65], [-1.92, 2.72, 18.57], [-3.84, 1.36, 18.57], [-3.81, 5.41, 20.43], [-1.9, 4.08, 20.51], [-2.03, 2.78, 22.49], [-3.88, 1.45, 22.21], [-4.18, 0.14, 24.04], [-2.31, 4.21, 24.38], [-17.3, 2.34, 7.44], [-0.01, 1.2, 6.84], [-0.0, 0.0, 8.89], [-17.29, 4.08, 8.98], [-17.29, 2.7, 10.91], [-0.0, 1.34, 10.87], [0.0, 0.0, 12.8], [-17.29, 4.08, 12.8], [-17.29, 2.72, 14.73], [0.0, 1.36, 14.73], [0.0, 0.0, 16.65], [-17.29, 4.08, 16.65], [-17.29, 2.72, 18.57], [0.0, 1.36, 18.57], [-0.01, 0.03, 20.52], [-17.31, 4.06, 20.58], [-17.35, 2.65, 22.54], [-0.11, 1.38, 22.47], [-0.26, 5.36, 24.31], [-17.46, 4.11, 24.41], [-16.11, 4.47, 46.92], [-11.69, 5.18, 45.64], [-15.83, 1.09, 45.08], [-12.78, 4.68, 44.55], [-13.78, 2.29, 43.93], [-15.26, 1.7, 43.69], [-12.85, 3.51, 43.43], [-16.17, 2.92, 43.17], [-15.25, 0.51, 42.6], [-13.39, 4.14, 42.05], [-14.31, 5.33, 41.44], [-13.38, 1.08, 40.87], [-15.22, 4.7, 40.27], [-16.17, 2.3, 39.71], [-12.84, 1.69, 39.48], [-15.24, 3.51, 39.18], [-13.77, 2.9, 38.95], [-12.82, 0.49, 38.39], [-15.78, 4.11, 37.79], [-11.9, 5.31, 37.22], [-15.77, 1.07, 36.65], [-12.82, 4.7, 36.05], [-13.77, 2.3, 35.49], [-15.24, 1.69, 35.26], [-12.84, 3.51, 34.96], [-16.17, 2.9, 34.73], [-15.22, 0.49, 34.16], [-13.37, 4.11, 33.57], [-14.3, 5.31, 33.0], [-13.37, 1.07, 32.43], [-15.22, 4.7, 31.83], [-16.17, 2.3, 31.27], [-12.84, 1.69, 31.03], [-15.23, 3.5, 30.75], [-13.75, 2.91, 30.51], [-12.92, 0.45, 30.01], [-15.8, 4.1, 29.37], [-12.02, 5.3, 28.82], [-15.58, 1.15, 28.46], [-13.04, 4.78, 27.66], [-13.54, 2.17, 27.15], [-15.09, 1.73, 27.04], [-12.87, 3.54, 26.63], [-15.79, 3.17, 26.72], [-15.4, 0.73, 25.87], [-1.7, 4.47, 46.92], [-16.49, 5.18, 45.64], [-1.42, 1.09, 45.08], [-17.58, 4.68, 44.55], [-18.58, 2.29, 43.93], [-0.85, 1.7, 43.69], [-17.65, 3.51, 43.43], [-1.76, 2.92, 43.17], [-0.84, 0.51, 42.6], [-18.19, 4.14, 42.05], [-19.11, 5.33, 41.44], [-18.18, 1.08, 40.87], [-0.81, 4.7, 40.27], [-1.76, 2.3, 39.71], [-17.64, 1.69, 39.48], [-0.83, 3.51, 39.18], [-18.57, 2.9, 38.95], [-17.62, 0.49, 38.39], [-1.37, 4.11, 37.79], [-16.7, 5.31, 37.22], [-1.36, 1.07, 36.65], [-17.62, 4.7, 36.05], [-18.57, 2.3, 35.49], [-0.83, 1.69, 35.26], [-17.64, 3.51, 34.96], [-1.76, 2.9, 34.73], [-0.81, 0.49, 34.16], [-18.18, 4.11, 33.57], [-19.1, 5.31, 33.0], [-18.17, 1.07, 32.43], [-0.81, 4.7, 31.83], [-1.76, 2.3, 31.27], [-17.64, 1.69, 31.03], [-0.82, 3.49, 30.76], [-18.55, 2.91, 30.52], [-17.62, 0.48, 29.96], [-1.41, 4.04, 29.37], [-16.61, 5.39, 28.84], [-0.85, 1.0, 28.52], [-17.47, 4.98, 27.53], [-18.29, 2.54, 27.28], [-0.45, 1.7, 27.12], [-17.32, 3.64, 26.63], [-1.65, 2.73, 26.86], [-0.3, 0.71, 25.91], [-6.5, 4.47, 46.92], [-2.08, 5.18, 45.64], [-6.22, 1.09, 45.08], [-3.17, 4.68, 44.55], [-4.17, 2.29, 43.93], [-5.65, 1.7, 43.69], [-3.24, 3.51, 43.43], [-6.57, 2.92, 43.17], [-5.64, 0.51, 42.6], [-3.78, 4.14, 42.05], [-4.7, 5.33, 41.44], [-3.77, 1.08, 40.87], [-5.62, 4.7, 40.27], [-6.56, 2.3, 39.71], [-3.23, 1.69, 39.48], [-5.63, 3.51, 39.18], [-4.16, 2.9, 38.95], [-3.21, 0.49, 38.39], [-6.17, 4.11, 37.79], [-2.29, 5.31, 37.22], [-6.16, 1.07, 36.65], [-3.21, 4.7, 36.05], [-4.16, 2.3, 35.49], [-5.63, 1.69, 35.26], [-3.23, 3.51, 34.96], [-6.56, 2.9, 34.73], [-5.61, 0.49, 34.16], [-3.77, 4.11, 33.57], [-4.69, 5.31, 33.0], [-3.76, 1.07, 32.43], [-5.62, 4.7, 31.83], [-6.56, 2.3, 31.27], [-3.23, 1.69, 31.03], [-5.64, 3.51, 30.73], [-4.17, 2.89, 30.51], [-3.13, 0.56, 29.87], [-6.19, 4.11, 29.33], [-2.06, 5.4, 28.81], [-5.88, 0.98, 28.05], [-2.81, 5.04, 27.41], [-4.29, 2.97, 27.01], [-5.42, 1.82, 26.71], [-2.9, 3.66, 26.56], [-6.81, 2.56, 26.28], [-4.85, 0.91, 25.56], [-11.3, 4.47, 46.92], [-6.88, 5.18, 45.64], [-11.02, 1.09, 45.08], [-7.97, 4.68, 44.55], [-8.98, 2.29, 43.93], [-10.45, 1.7, 43.69], [-8.04, 3.51, 43.43], [-11.37, 2.92, 43.17], [-10.45, 0.51, 42.6], [-8.59, 4.14, 42.05], [-9.51, 5.33, 41.44], [-8.57, 1.08, 40.87], [-10.42, 4.7, 40.27], [-11.37, 2.3, 39.71], [-8.03, 1.69, 39.48], [-10.44, 3.51, 39.18], [-8.96, 2.9, 38.95], [-8.02, 0.49, 38.39], [-10.97, 4.11, 37.79], [-7.09, 5.31, 37.22], [-10.97, 1.07, 36.65], [-8.02, 4.7, 36.05], [-8.96, 2.3, 35.49], [-10.43, 1.69, 35.26], [-8.03, 3.51, 34.96], [-11.37, 2.9, 34.73], [-10.42, 0.49, 34.16], [-8.57, 4.11, 33.57], [-9.49, 5.31, 33.0], [-8.57, 1.07, 32.43], [-10.42, 4.7, 31.83], [-11.37, 2.3, 31.27], [-8.03, 1.69, 31.03], [-10.45, 3.51, 30.73], [-8.98, 2.9, 30.52], [-7.91, 0.6, 29.81], [-11.06, 4.1, 29.36], [-6.97, 5.37, 28.66], [-11.08, 1.08, 28.33], [-7.88, 4.74, 27.43], [-9.07, 2.3, 27.33], [-10.58, 1.82, 27.0], [-8.15, 3.38, 26.57], [-11.29, 3.24, 26.65], [-10.76, 0.89, 25.74]], "largest_force_eV_per_A": 0.039}, "notes_on_the_results": {"warnings": ["Alone, the slab of SiO₂ has rearranged, moving an atom of O by 2.5 Å. Its bare levels are that slab's, and the work is measured against it.", "The joined cell is the search's own, and wasn't started again from the lower bare film, so it may not be the lowest. A lower one would have a higher work, and could have another line-up and dipole.", "The comparison with measurements had each search's own bare slabs and joined cell, so it doesn't test a work that is found this way."], "why_null": "Values of valence_offset_eV, conduction_offset_eV, work_of_separation_J_per_m2, shortest_distance_across_A, interface_dipole_eV, alignment, other_endings and bonding that aren't known to be sound are left out."}, "run_times": ["structure search with the learned potential PET-MAD and D3 (280 atoms): 856 s on 16 vCPUs (AMD EPYC).", "r²SCAN+rVV10 potentials and edges of a bulk crystal in our DFT code, 2 runs (2 to 9 atoms): 3 to 8 s each on 16 vCPUs (AMD EPYC).", "HSE06 band edges of a bulk crystal in our DFT code, 2 runs (2 to 9 atoms): 8 to 16 s each on 16 vCPUs (AMD EPYC, Intel Xeon).", "r²SCAN+rVV10 relaxation of a slab in our DFT code, 5 runs (100 to 280 atoms): 94 to 1,246 s each on 16 vCPUs (AMD EPYC).", "r²SCAN+rVV10 single point of a slab in our DFT code, 5 runs (100 to 280 atoms): 51 to 452 s each on 16 vCPUs (AMD EPYC, Intel Xeon).", "r²SCAN+rVV10 relaxation of the film that starts from the table's slab in our DFT code (180 atoms): 575 s on 16 vCPUs (Intel Xeon).", "r²SCAN+rVV10 single point of the film that starts from the table's slab in our DFT code (180 atoms): 82 s on 16 vCPUs (Intel Xeon).", "HSE06 band edges of GaP, at listed points and over the zone, in our DFT code (2 atoms): 10 s on 16 vCPUs (AMD EPYC).", "HSE06 band edges of SiO₂, at listed points and over the zone, in our DFT code (9 atoms): 8 s on 16 vCPUs (AMD EPYC)."]}